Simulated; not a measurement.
{"formula": "Rb2Be2Si6O15", "space_group": "Cmc2_1", "property": "Bader charges", "method": {"name": "r²SCAN, with Bader's analysis of the density", "program": "our DFT code", "known_error": "In our tests on over 100 crystals, our DFT code's and VASP's mean charges of an element differed by 0.01 e in the median, and by about 0.3 e at most, in perchlorates, where our DFT code's match a calculation with all the electrons."}, "notes": ["A Bader charge is not an oxidation state: in a salt it's usually smaller, and in an alloy it also counts how the atoms share the space.", "Our own script averages the atoms' charges, and gives any maximum of the density on a bond between two like atoms of a non-metal or metalloid to those atoms.", "The remaining notes are on the crystal's structure and ground state.", "The gap in r²SCAN is typically 20 to 30% too narrow, by our tests."], "values": {"mean_charges_e": {"Rb": 0.89, "Be": 1.77, "Si": 3.35, "O": -1.69}, "mean_basin_volumes_Å3": {"Rb": 25.0, "Be": 1.4, "Si": 2.8, "O": 17.3}}, "structure": {"cell": {"a": 7.515, "b": 15.518, "c": 11.589}, "sites": [["Rb", "4a", 0, 0.0937, 0], ["Rb", "4a", 0, 0.2424, 0.2813], ["Be", "8b", 0.1506, 0.3796, 0.6461], ["Si", "4a", 0, 0.3519, 0.8831], ["Si", "4a", 0, 0.451, 0.4201], ["Si", "8b", 0.2081, 0.0539, 0.7279], ["Si", "8b", 0.21, 0.207, 0.5516], ["O", "4a", 0, 0.0723, 0.7626], ["O", "4a", 0, 0.1961, 0.517], ["O", "4a", 0, 0.3539, 0.7449], ["O", "4a", 0, 0.4025, 0.5421], ["O", "4a", 0, 0.4467, 0.9392], ["O", "8b", 0.1773, 0.4241, 0.3458], ["O", "8b", 0.1791, 0.3033, 0.9299], ["O", "8b", 0.232, 0.0409, 0.1816], ["O", "8b", 0.2334, 0.372, 0.136], ["O", "8b", 0.2409, 0.2032, 0.108]], "relaxed_in": "r²SCAN", "starting_structure": "a guess, made by putting other elements into another crystal's structure, and relaxing or resizing it with learned potentials"}, "ground_state": {"method": "r²SCAN", "program": "our DFT code", "energy_above_hull_meV_per_atom": 3, "magnetic_order": "none"}, "notes_on_the_results": {"notes": ["The basins leave out 3% of the cell, where the density is under 0.001 electrons per bohr³."]}, "run_times": {"this_property": ["Our DFT code, r²SCAN single point with Bader charges (50 atoms, 72 k-points): 27 s on 16 vCPUs (AMD EPYC)."]}}